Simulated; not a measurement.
{"material": "Pmc2₁ AlInN₂(010) [wurtzite (10-10)] on I4₁/amd TaBO₄(100)", "family": "junctions of semiconductors and insulators", "design": {"substrate": "TaBO4", "film": "AlInN2", "fit": 1}, "method": "One abrupt interface between two stoichiometric slabs in vacuum, at 0 K, with the film strained to the substrate. Indices are on the axes of each space group's standard setting. Each crystal was relaxed beforehand in r²SCAN+rVV10 in VASP. The learned potential PET-MAD ranked its faces and endings, and with D3 chose the arrangement, and but for magnetic metals and some other magnets set the film's thinning and inner displacements and each slab's far face, which DFT holds as they are. r²SCAN+rVV10 in our DFT code (PAW, 480 eV, dipole correction) relaxed up to 6 Å on each side of the interface, and the same atoms of each slab alone, for up to three pairs of endings. The values are those of the pair with the highest work of separation less the cost of its two cuts, which is the potential's less what the bare slabs gain in DFT. Band edges are those of the unstrained bulk crystals in HSE06, plus any spin–orbit shift from r²SCAN in VASP, lined up by the atoms' potentials in each slab's middle, and followed to the interface along any field there.", "check_against_measurements": {"summary": "The valence offsets were compared with published measurements on 103 pairs, whatever face was measured, and the conduction offsets on 40, many of them derived from measured gaps. They were 0.91 and 0.93 eV off (root mean square). Half of the valence offsets were within 0.38 eV, but 19 missed by over 1 eV, and the worst by 3.9 eV. Sorted afterwards, those with a face that is said to be made neutral by a partly filled plane, or with a warning of a field, did no better than predicting no change, and those with a gap of over 6 eV were about 1.2 eV off. The work and the dipole are unchecked. About a fifth of the library was added after this comparison: most of its magnets, ordered alloys and semimetals, every crystal of over 24 atoms, and those with Pr, Nd or a noble gas.", "properties": {"valence offset": {"bar": "missed, with a mean error in a change of 0.92 eV, against a bar of 0.35 and 1.76 for predicting no change", "least_change_taken_as_resolved": "0.95 eV"}, "conduction offset": {"bar": "missed, with a mean error in a change of 0.70 eV, against a bar of 0.35 and 1.42 for predicting no change", "least_change_taken_as_resolved": "0.95 eV"}}}, "warnings": ["Under this face, AlInN₂'s ordered cell has planes with unlike shares of In and Al, where a random alloy's are alike. So its bare levels and the values belong to this ordering and ending, and needn't be the alloy's.", "AlInN₂ is a small ordered cell, which stands for a crystal whose mixed atoms are usually disordered. Its gap and band edges may differ from a random one's by a few tenths of an eV.", "Nothing tests how far the two crystals would react in time, or whether this interface could be grown. Other faces, endings or oxygen contents can give very different values."], "substrate": {"formula": "TaBO4", "space_group": "I4_1/amd", "lattice_lengths_A": [6.203, 6.203, 5.486], "face": "(100)", "cells_in_the_ending": 1, "outer_planes_before_relaxing": "O₂, Ta₂B₂O₄ at 1.1 Å, O₂ at 2.2 Å", "on_the_relaxed_bare_face": "each element's outermost atom lies at a depth of 0.0 Å for O, 1.0 Å for B and 1.1 Å for Ta", "hse06_gap_eV": 5.29, "r2scan_rvv10_gap_without_spin_orbit_coupling_eV": 4.11, "spin_orbit_coupling_included": true, "bare_ionisation_energy_eV": 9.01, "bare_electron_affinity_eV": 3.71}, "film": {"formula": "AlInN2", "space_group": "Pmc2_1", "lattice_lengths_A": [3.288, 5.762, 5.368], "face": "(010)", "cells_in_the_ending": 1, "outer_planes_before_relaxing": "InN, AlN at 1.0 Å, AlN at 2.7 Å", "on_the_relaxed_bare_face": "each element's outermost atom lies at a depth of 0.0 Å for N, 0.2 Å for In and 0.8 Å for Al", "note": "The lattice lengths are the unstrained crystal's, and the bare levels the strained film's.", "hse06_gap_eV": 2.51, "r2scan_rvv10_gap_without_spin_orbit_coupling_eV": 1.75, "spin_orbit_coupling_included": true, "bare_ionisation_energy_eV": 6.07, "bare_electron_affinity_eV": 3.55}, "fit": "4 cells of AlInN₂(010) on 2 of TaBO₄(100), with [10-1] along [010], in 68.1 Å² and 272 atoms; the film is strained by +0.8% and −4.3% in the plane and +1.4% along its normal", "values": {"valence_offset_eV": 1.78, "conduction_offset_eV": -1.0, "work_of_separation_J_per_m2": 1.02, "shortest_distance_across_A": 1.94, "interface_dipole_eV": -1.16, "alignment": "straddling (type I), with the lower conduction edge in AlInN₂ and the higher valence edge in AlInN₂"}, "standard_errors": {}, "definitions": {"valence_offset_eV": "The film's valence edge less the substrate's.", "conduction_offset_eV": "The film's conduction edge less the substrate's.", "work_of_separation_J_per_m2": "The energy to part the interface into two relaxed slabs, with the film still strained.", "shortest_distance_across_A": "The shortest distance between an atom of the substrate and one of the film.", "interface_dipole_eV": "How far joining raises the film's levels against the substrate's, from where a common vacuum level puts them."}, "search": ["the learned potential PET-MAD, with D3's dispersion, relaxed 32 placings, and has a work of separation of 0.98 J/m² for this one", "TaBO₄ ends, before relaxing and in one cell of its face, in O₂, Ta₂B₂O₄ at 1.1 Å, O₂ at 2.2 Å", "AlInN₂ ends, before relaxing and in one cell of its face, in InN, AlN at 1.0 Å, AlN at 2.7 Å", "AlInN₂'s indices are on its ordered cell's axes, and its (010) is the (10-10) face of its parent wurtzite"], "other_endings": [], "bonding": "shortest distance across 1.94 Å (N–Ta, the film's atom first); contacts within 1.17 times their covalent radii and 0.7 Å of both atoms' shortest: N–Ta 2.9 per nm² at 1.94–2.61 Å, In–O 5.9 per nm² at 2.17–2.28 Å", "structure": {"cell_A": [[0.0, 6.203, 0.0], [-10.973, 0.0, 0.0], [0.0, 0.0, 53.76]], "symbols": "O O Ta Ta B B O O O O O O O O Ta Ta B B O O O O O O O O Ta Ta B B O O O O O O O O Ta Ta B B O O O O O O O O Ta Ta B B O O O O O O O O Ta Ta B B O O O O O O O O Ta Ta B B O O O O O O O O Ta Ta B B O O O O O O O O Ta Ta B B O O O O O O O O Ta Ta B B O O O O O O O O Ta Ta B B O O O O O O O O Ta Ta B B O O O O O O In N Al N N Al N In In N Al N N Al N In In N Al N N Al N In In N Al N N Al N In In N Al N N Al N In In N Al N N Al N In In N Al N N Al N In In N Al N N Al N In In N Al N N Al N In In N Al N N Al N In In N Al N N Al N In In N Al N N Al N In In N Al N N Al N In In N Al N N Al N In In N Al N N Al N In In N Al N N Al N In", "substrate_atoms": 144, "positions_from_the_learned_potential_A": [[-1.08, 3.1, 6.61], [-0.29, 0.0, 6.61], [-4.2, 6.2, 7.74], [-2.65, 3.1, 7.74], [-5.51, 3.1, 7.56], [-1.35, 6.2, 7.57], [-4.49, 2.02, 7.56], [-2.37, 1.08, 7.56], [-4.49, 4.18, 7.55], [-2.37, 5.12, 7.56], [-0.46, 6.2, 8.84], [-0.91, 3.1, 8.84], [-3.72, 6.2, 9.69], [-3.14, 3.1, 9.69], [-1.36, 3.1, 10.81], [-5.5, 6.2, 10.81], [-2.75, 6.2, 10.81], [-4.11, 3.1, 10.81], [-1.79, 5.09, 10.82], [-5.06, 4.21, 10.82], [-1.79, 1.11, 10.82], [-5.06, 1.99, 10.82], [-3.15, 3.1, 11.92], [-3.7, 0.0, 11.92], [-0.96, 3.1, 12.8], [-0.41, 0.0, 12.8], [-4.11, 0.0, 13.91], [-2.74, 3.1, 13.91], [-5.49, 3.1, 13.91], [-1.37, 0.0, 13.91], [-4.53, 1.99, 13.91], [-2.33, 1.11, 13.91], [-4.53, 4.21, 13.91], [-2.33, 5.09, 13.91], [-0.41, 0.0, 15.02], [-0.96, 3.1, 15.02], [-3.7, 0.0, 15.9], [-3.15, 3.1, 15.9], [-1.37, 3.1, 17.01], [-5.49, 0.0, 17.01], [-2.74, 0.0, 17.01], [-4.11, 3.1, 17.01], [-1.78, 5.09, 17.01], [-5.08, 4.21, 17.01], [-1.78, 1.11, 17.01], [-5.08, 1.99, 17.01], [-3.15, 3.1, 18.12], [-3.7, 0.0, 18.12], [-0.96, 3.1, 19.0], [-0.41, 0.0, 19.0], [-4.08, 6.2, 20.07], [-2.77, 3.1, 20.06], [-5.51, 3.1, 20.14], [-1.34, 0.0, 20.14], [-4.54, 1.98, 20.1], [-2.32, 1.12, 20.1], [-4.54, 4.21, 20.11], [-2.32, 5.09, 20.11], [-0.41, 0.01, 21.27], [-0.95, 3.11, 21.21], [-3.64, 0.02, 22.06], [-3.19, 3.09, 22.03], [-1.42, 3.12, 23.05], [-5.44, 0.01, 23.04], [-2.79, 6.18, 23.27], [-4.09, 3.11, 23.19], [-1.77, 5.11, 23.28], [-5.09, 4.19, 23.2], [-1.83, 1.12, 23.37], [-5.03, 1.99, 23.26], [-3.07, 3.25, 24.21], [-3.87, 6.06, 24.26], [-6.57, 3.1, 6.61], [-5.78, 0.0, 6.61], [-9.69, 6.2, 7.74], [-8.14, 3.1, 7.74], [-0.02, 3.1, 7.56], [-6.83, 6.2, 7.57], [-9.97, 2.02, 7.56], [-7.85, 1.08, 7.56], [-9.98, 4.18, 7.55], [-7.85, 5.12, 7.56], [-5.95, 6.2, 8.84], [-6.4, 3.1, 8.84], [-9.2, 6.2, 9.69], [-8.63, 3.1, 9.69], [-6.85, 3.1, 10.81], [-0.01, 6.2, 10.81], [-8.23, 6.2, 10.81], [-9.6, 3.1, 10.81], [-7.28, 5.09, 10.82], [-10.55, 4.21, 10.82], [-7.28, 1.11, 10.82], [-10.55, 1.99, 10.82], [-8.64, 3.1, 11.92], [-9.19, 0.0, 11.92], [-6.45, 3.1, 12.8], [-5.9, 0.0, 12.8], [-9.6, 0.0, 13.91], [-8.23, 3.1, 13.91], [0.0, 3.1, 13.91], [-6.86, 0.0, 13.91], [-10.01, 1.99, 13.91], [-7.82, 1.11, 13.91], [-10.01, 4.21, 13.91], [-7.82, 5.09, 13.91], [-5.9, 0.0, 15.02], [-6.45, 3.1, 15.02], [-9.19, 0.0, 15.9], [-8.64, 3.1, 15.9], [-6.86, 3.1, 17.01], [0.0, 0.0, 17.01], [-8.23, 0.0, 17.01], [-9.6, 3.1, 17.01], [-7.27, 5.09, 17.01], [-10.56, 4.21, 17.01], [-7.27, 1.11, 17.01], [-10.56, 1.99, 17.01], [-8.64, 3.1, 18.12], [-9.19, 0.0, 18.12], [-6.45, 3.1, 19.0], [-5.9, 0.0, 19.0], [-9.63, 6.2, 20.15], [-8.22, 3.1, 20.14], [-10.95, 3.1, 20.07], [-6.88, 6.2, 20.06], [-10.01, 2.0, 20.12], [-7.82, 1.1, 20.13], [-10.02, 4.21, 20.11], [-7.82, 5.1, 20.12], [-5.89, 6.18, 21.19], [-6.46, 3.09, 21.27], [-9.19, 6.17, 22.17], [-8.65, 3.14, 22.16], [-6.85, 3.08, 23.4], [-0.01, 6.19, 23.5], [-8.24, 0.04, 23.24], [-9.56, 3.1, 23.28], [-7.23, 5.12, 23.42], [-10.59, 4.2, 23.4], [-7.18, 1.1, 23.26], [-10.64, 2.02, 23.36], [-8.66, 2.93, 24.37], [-9.11, 0.2, 24.36], [-9.04, 3.96, 46.97], [-10.09, 2.23, 47.15], [-0.73, 2.58, 46.31], [-1.68, 0.97, 46.04], [-0.31, 3.3, 44.55], [-10.33, 4.9, 44.31], [-0.46, 6.16, 43.44], [-10.32, 1.82, 43.4], [-8.95, 4.14, 41.37], [-10.07, 2.27, 41.3], [-0.73, 2.59, 40.39], [-1.69, 0.98, 40.21], [-0.32, 3.3, 38.7], [-10.33, 4.91, 38.53], [-0.46, 6.15, 37.61], [-10.33, 1.81, 37.55], [-8.95, 4.14, 35.52], [-10.07, 2.27, 35.46], [-0.73, 2.59, 34.54], [-1.69, 0.98, 34.37], [-0.32, 3.3, 32.86], [-10.33, 4.91, 32.68], [-0.46, 6.15, 31.77], [-10.33, 1.81, 31.7], [-8.93, 4.18, 29.65], [-10.04, 2.32, 29.64], [-0.69, 2.57, 28.73], [-1.62, 0.95, 28.49], [-0.32, 3.32, 26.99], [-10.41, 4.98, 26.82], [-0.41, 0.02, 25.64], [-10.13, 1.92, 25.9], [-0.81, 5.51, 46.97], [-1.86, 3.78, 47.15], [-3.47, 4.13, 46.31], [-4.43, 2.52, 46.04], [-3.06, 4.85, 44.55], [-2.1, 0.25, 44.31], [-3.2, 1.51, 43.44], [-2.09, 3.37, 43.4], [-0.72, 5.69, 41.37], [-1.84, 3.82, 41.3], [-3.47, 4.14, 40.39], [-4.43, 2.53, 40.21], [-3.06, 4.85, 38.7], [-2.1, 0.26, 38.53], [-3.21, 1.5, 37.61], [-2.1, 3.36, 37.55], [-0.72, 5.69, 35.52], [-1.84, 3.82, 35.46], [-3.47, 4.14, 34.54], [-4.43, 2.53, 34.37], [-3.06, 4.85, 32.86], [-2.1, 0.26, 32.68], [-3.21, 1.5, 31.77], [-2.1, 3.36, 31.7], [-0.77, 5.66, 29.72], [-1.85, 3.78, 29.61], [-3.51, 4.15, 28.75], [-4.51, 2.56, 28.48], [-3.02, 4.83, 27.08], [-2.05, 0.21, 26.77], [-3.27, 1.41, 26.23], [-2.23, 3.12, 26.24], [-3.56, 0.86, 46.97], [-4.6, 5.33, 47.15], [-6.22, 5.68, 46.31], [-7.17, 4.07, 46.04], [-5.8, 0.2, 44.55], [-4.85, 1.8, 44.31], [-5.95, 3.06, 43.44], [-4.83, 4.92, 43.4], [-3.46, 1.03, 41.37], [-4.58, 5.37, 41.3], [-6.22, 5.69, 40.39], [-7.17, 4.08, 40.21], [-5.8, 0.2, 38.7], [-4.84, 1.81, 38.53], [-5.95, 3.05, 37.61], [-4.84, 4.91, 37.55], [-3.46, 1.03, 35.52], [-4.58, 5.37, 35.46], [-6.22, 5.69, 34.54], [-7.17, 4.08, 34.37], [-5.8, 0.2, 32.86], [-4.84, 1.81, 32.68], [-5.95, 3.05, 31.77], [-4.84, 4.91, 31.7], [-3.44, 1.09, 29.61], [-4.56, 5.43, 29.63], [-6.19, 5.68, 28.72], [-7.11, 4.05, 28.56], [-5.82, 0.15, 26.94], [-4.96, 1.8, 26.74], [-6.07, 3.07, 25.66], [-4.76, 4.82, 25.92], [-6.3, 2.41, 46.97], [-7.35, 0.68, 47.15], [-8.96, 1.03, 46.31], [-9.91, 5.62, 46.04], [-8.54, 1.75, 44.55], [-7.59, 3.35, 44.31], [-8.69, 4.61, 43.44], [-7.57, 0.27, 43.4], [-6.21, 2.58, 41.37], [-7.32, 0.72, 41.3], [-8.96, 1.04, 40.39], [-9.92, 5.63, 40.21], [-8.55, 1.75, 38.7], [-7.59, 3.36, 38.53], [-8.69, 4.6, 37.61], [-7.58, 0.26, 37.55], [-6.21, 2.58, 35.52], [-7.32, 0.72, 35.46], [-8.96, 1.04, 34.54], [-9.92, 5.63, 34.37], [-8.55, 1.75, 32.86], [-7.59, 3.36, 32.68], [-8.69, 4.6, 31.77], [-7.58, 0.26, 31.7], [-6.22, 2.55, 29.72], [-7.32, 0.69, 29.63], [-8.98, 1.03, 28.78], [-10.0, 5.66, 28.55], [-8.48, 1.72, 27.13], [-7.55, 3.31, 26.87], [-8.75, 4.54, 26.34], [-7.72, 0.06, 26.12]], "relaxed_positions_A": [[-1.08, 3.1, 6.61], [-0.29, 0.0, 6.61], [-4.2, 6.2, 7.74], [-2.65, 3.1, 7.74], [-5.51, 3.1, 7.56], [-1.35, 6.2, 7.57], [-4.49, 2.02, 7.56], [-2.37, 1.08, 7.56], [-4.49, 4.18, 7.55], [-2.37, 5.12, 7.56], [-0.46, 6.2, 8.84], [-0.91, 3.1, 8.84], [-3.72, 6.2, 9.69], [-3.14, 3.1, 9.69], [-1.36, 3.1, 10.81], [-5.5, 6.2, 10.81], [-2.75, 6.2, 10.81], [-4.11, 3.1, 10.81], [-1.79, 5.09, 10.82], [-5.06, 4.21, 10.82], [-1.79, 1.11, 10.82], [-5.06, 1.99, 10.82], [-3.15, 3.1, 11.92], [-3.7, 0.0, 11.92], [-0.96, 3.1, 12.8], [-0.41, 0.0, 12.8], [-4.11, 0.0, 13.91], [-2.74, 3.1, 13.91], [-5.49, 3.1, 13.91], [-1.37, 0.0, 13.91], [-4.53, 1.99, 13.91], [-2.33, 1.11, 13.91], [-4.53, 4.21, 13.91], [-2.33, 5.09, 13.91], [-0.41, 0.0, 15.02], [-0.96, 3.1, 15.02], [-3.7, 0.0, 15.9], [-3.15, 3.1, 15.9], [-1.37, 3.1, 17.01], [-5.49, 0.0, 17.01], [-2.74, 0.0, 17.01], [-4.11, 3.1, 17.01], [-1.78, 5.09, 17.01], [-5.08, 4.21, 17.01], [-1.78, 1.11, 17.01], [-5.08, 1.99, 17.01], [-3.15, 3.1, 18.12], [-3.7, 0.0, 18.12], [-0.96, 3.1, 19.0], [-0.41, 0.0, 19.0], [-4.08, 6.2, 20.08], [-2.76, 3.1, 20.07], [-5.5, 3.1, 20.13], [-1.33, 0.01, 20.15], [-4.54, 1.98, 20.11], [-2.33, 1.12, 20.09], [-4.54, 4.21, 20.12], [-2.33, 5.08, 20.11], [-0.42, 0.02, 21.25], [-0.96, 3.1, 21.22], [-3.64, 0.03, 22.07], [-3.18, 3.06, 22.05], [-1.41, 3.12, 23.09], [-5.45, -0.01, 23.06], [-2.8, 6.18, 23.29], [-4.08, 3.1, 23.22], [-1.77, 5.11, 23.3], [-5.1, 4.17, 23.2], [-1.84, 1.11, 23.45], [-5.04, 1.98, 23.3], [-3.05, 3.26, 24.24], [-3.91, 6.03, 24.27], [-6.57, 3.1, 6.61], [-5.78, 0.0, 6.61], [-9.69, 6.2, 7.74], [-8.14, 3.1, 7.74], [-0.02, 3.1, 7.56], [-6.83, 6.2, 7.57], [-9.97, 2.02, 7.56], [-7.85, 1.08, 7.56], [-9.98, 4.18, 7.55], [-7.85, 5.12, 7.56], [-5.95, 6.2, 8.84], [-6.4, 3.1, 8.84], [-9.2, 6.2, 9.69], [-8.63, 3.1, 9.69], [-6.85, 3.1, 10.81], [-0.01, 6.2, 10.81], [-8.23, 6.2, 10.81], [-9.6, 3.1, 10.81], [-7.28, 5.09, 10.82], [-10.55, 4.21, 10.82], [-7.28, 1.11, 10.82], [-10.55, 1.99, 10.82], [-8.64, 3.1, 11.92], [-9.19, 0.0, 11.92], [-6.45, 3.1, 12.8], [-5.9, 0.0, 12.8], [-9.6, 0.0, 13.91], [-8.23, 3.1, 13.91], [0.0, 3.1, 13.91], [-6.86, 0.0, 13.91], [-10.01, 1.99, 13.91], [-7.82, 1.11, 13.91], [-10.01, 4.21, 13.91], [-7.82, 5.09, 13.91], [-5.9, 0.0, 15.02], [-6.45, 3.1, 15.02], [-9.19, 0.0, 15.9], [-8.64, 3.1, 15.9], [-6.86, 3.1, 17.01], [0.0, 0.0, 17.01], [-8.23, 0.0, 17.01], [-9.6, 3.1, 17.01], [-7.27, 5.09, 17.01], [-10.56, 4.21, 17.01], [-7.27, 1.11, 17.01], [-10.56, 1.99, 17.01], [-8.64, 3.1, 18.12], [-9.19, 0.0, 18.12], [-6.45, 3.1, 19.0], [-5.9, 0.0, 19.0], [-9.64, 6.2, 20.21], [-8.23, 3.1, 20.12], [-10.95, 3.1, 20.07], [-6.89, 6.2, 20.07], [-10.01, 2.0, 20.11], [-7.81, 1.11, 20.13], [-10.02, 4.21, 20.11], [-7.81, 5.08, 20.12], [-5.88, 6.18, 21.19], [-6.46, 3.09, 21.27], [-9.14, 6.18, 22.14], [-8.67, 3.13, 22.14], [-6.85, 3.07, 23.32], [-0.09, 6.2, 23.84], [-8.26, 0.03, 23.24], [-9.56, 3.1, 23.29], [-7.21, 5.11, 23.41], [-10.6, 4.2, 23.46], [-7.18, 1.09, 23.26], [-10.66, 2.02, 23.45], [-8.61, 2.94, 24.32], [-9.08, 0.17, 24.39], [-9.1, 3.98, 47.12], [-10.15, 2.25, 47.3], [-0.79, 2.6, 46.45], [-1.74, 0.99, 46.18], [-0.37, 3.32, 44.7], [-10.39, 4.92, 44.46], [-0.52, 6.18, 43.59], [-10.37, 1.84, 43.54], [-9.01, 4.15, 41.51], [-10.12, 2.29, 41.45], [-0.79, 2.61, 40.53], [-1.74, 1.0, 40.36], [-0.37, 3.32, 38.85], [-10.39, 4.93, 38.67], [-0.52, 6.17, 37.76], [-10.38, 1.83, 37.69], [-9.01, 4.15, 35.67], [-10.12, 2.29, 35.6], [-0.79, 2.61, 34.69], [-1.74, 1.0, 34.51], [-0.37, 3.32, 33.0], [-10.39, 4.93, 32.83], [-0.52, 6.17, 31.91], [-10.38, 1.83, 31.85], [-8.98, 4.2, 29.79], [-10.1, 2.34, 29.77], [-0.76, 2.57, 28.85], [-1.68, 0.95, 28.63], [-0.42, 3.37, 27.14], [-10.46, 5.04, 27.03], [-0.47, -0.03, 25.74], [-9.93, 2.45, 25.97], [-0.87, 5.53, 47.12], [-1.92, 3.8, 47.3], [-3.53, 4.15, 46.45], [-4.48, 2.54, 46.18], [-3.11, 4.87, 44.7], [-2.16, 0.27, 44.46], [-3.26, 1.53, 43.59], [-2.14, 3.39, 43.54], [-0.78, 5.71, 41.51], [-1.89, 3.84, 41.45], [-3.53, 4.16, 40.53], [-4.49, 2.55, 40.36], [-3.12, 4.87, 38.85], [-2.16, 0.28, 38.67], [-3.27, 1.51, 37.76], [-2.15, 3.38, 37.69], [-0.78, 5.71, 35.67], [-1.89, 3.84, 35.6], [-3.53, 4.16, 34.69], [-4.49, 2.55, 34.51], [-3.12, 4.87, 33.0], [-2.16, 0.28, 32.83], [-3.27, 1.51, 31.91], [-2.15, 3.38, 31.85], [-0.83, 5.67, 29.87], [-1.92, 3.79, 29.75], [-3.57, 4.14, 28.87], [-4.56, 2.55, 28.61], [-3.07, 4.82, 27.2], [-2.15, 0.22, 26.93], [-3.34, 1.37, 26.28], [-2.31, 3.08, 26.31], [-3.61, 0.88, 47.12], [-4.66, 5.35, 47.3], [-6.27, 5.7, 46.45], [-7.23, 4.09, 46.18], [-5.86, 0.22, 44.7], [-4.9, 1.82, 44.46], [-6.0, 3.08, 43.59], [-4.89, 4.94, 43.54], [-3.52, 1.05, 41.51], [-4.64, 5.39, 41.45], [-6.27, 5.71, 40.53], [-7.23, 4.1, 40.36], [-5.86, 0.22, 38.85], [-4.9, 1.83, 38.67], [-6.01, 3.07, 37.76], [-4.9, 4.93, 37.69], [-3.52, 1.05, 35.67], [-4.64, 5.39, 35.6], [-6.27, 5.71, 34.69], [-7.23, 4.1, 34.51], [-5.86, 0.22, 33.0], [-4.9, 1.83, 32.83], [-6.01, 3.07, 31.91], [-4.9, 4.93, 31.85], [-3.5, 1.09, 29.75], [-4.62, 5.43, 29.76], [-6.25, 5.71, 28.84], [-7.16, 4.09, 28.72], [-5.92, 0.16, 27.04], [-4.99, 1.81, 26.85], [-6.07, 3.11, 25.81], [-4.8, 4.87, 26.02], [-6.36, 2.43, 47.12], [-7.4, 0.7, 47.3], [-9.02, 1.04, 46.45], [-9.97, 5.64, 46.18], [-8.6, 1.77, 44.7], [-7.65, 3.37, 44.46], [-8.75, 4.63, 43.59], [-7.63, 0.29, 43.54], [-6.27, 2.6, 41.51], [-7.38, 0.74, 41.45], [-9.02, 1.06, 40.53], [-9.97, 5.65, 40.36], [-8.6, 1.77, 38.85], [-7.64, 3.38, 38.67], [-8.75, 4.62, 37.76], [-7.64, 0.28, 37.69], [-6.27, 2.6, 35.67], [-7.38, 0.74, 35.6], [-9.02, 1.06, 34.69], [-9.97, 5.65, 34.51], [-8.6, 1.77, 33.0], [-7.64, 3.38, 32.83], [-8.75, 4.62, 31.91], [-7.64, 0.28, 31.85], [-6.26, 2.57, 29.86], [-7.38, 0.72, 29.77], [-9.03, 1.07, 28.89], [-10.04, 5.71, 28.73], [-8.48, 1.7, 27.24], [-7.53, 3.34, 27.04], [-8.87, 4.43, 26.45], [-7.85, -0.0, 26.18]], "largest_force_eV_per_A": 0.029}, "run_times": ["structure search with the learned potential PET-MAD and D3 (272 atoms): 941 s on 16 vCPUs (AMD EPYC).", "r²SCAN+rVV10 potentials and edges of a bulk crystal in our DFT code, 2 runs (8 to 12 atoms): 5 to 7 s each on 16 vCPUs (AMD EPYC).", "HSE06 band edges of a bulk crystal in our DFT code, 2 runs (8 to 12 atoms): 8 to 9 s each on 16 vCPUs (AMD EPYC).", "r²SCAN+rVV10 relaxation of a slab in our DFT code, 4 runs (128 to 272 atoms): 96 to 3,840 s each on 16 vCPUs (AMD EPYC).", "r²SCAN+rVV10 single point of a slab in our DFT code, 3 runs (128 to 272 atoms): 47 to 233 s each on 16 vCPUs (AMD EPYC)."]}